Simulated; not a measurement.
{"material": "R-3m RbLaS₂(10-14) on P-3m1 PtS₂(0001)", "family": "junctions of semiconductors and insulators", "design": {"substrate": "PtS2", "film": "RbLaS2", "fit": 1}, "method": "One abrupt interface between two stoichiometric slabs in vacuum, at 0 K, with the film strained to the substrate. Indices are on the axes of each space group's standard setting. Each crystal was relaxed beforehand in r²SCAN+rVV10 in VASP. The learned potential PET-MAD ranked its faces and endings, and with D3 chose the arrangement, and but for magnetic metals and some other magnets set the film's thinning and inner displacements and each slab's far face, which DFT holds as they are. r²SCAN+rVV10 in our DFT code (PAW, 480 eV, dipole correction) relaxed up to 6 Å on each side of the interface, and the same atoms of each slab alone, for up to three pairs of endings. The values are those of the pair with the highest work of separation less the cost of its two cuts, which is the potential's less what the bare slabs gain in DFT. Band edges are those of the unstrained bulk crystals in HSE06, plus any spin–orbit shift from r²SCAN in VASP, lined up by the atoms' potentials in each slab's middle, and followed to the interface along any field there.", "check_against_measurements": {"summary": "The valence offsets were compared with published measurements on 103 pairs, whatever face was measured, and the conduction offsets on 40, many of them derived from measured gaps. They were 0.91 and 0.93 eV off (root mean square). Half of the valence offsets were within 0.38 eV, but 19 missed by over 1 eV, and the worst by 3.9 eV. Sorted afterwards, those with a face that is said to be made neutral by a partly filled plane, or with a warning of a field, did no better than predicting no change, and those with a gap of over 6 eV were about 1.2 eV off. The work and the dipole are unchecked. About a fifth of the library was added after this comparison: most of its magnets, ordered alloys and semimetals, every crystal of over 24 atoms, and those with Pr, Nd or a noble gas.", "properties": {"valence offset": {"bar": "missed, with a mean error in a change of 0.92 eV, against a bar of 0.35 and 1.76 for predicting no change", "least_change_taken_as_resolved": "0.95 eV"}, "conduction offset": {"bar": "missed, with a mean error in a change of 0.70 eV, against a bar of 0.35 and 1.42 for predicting no change", "least_change_taken_as_resolved": "0.95 eV"}}}, "known_limit": "Our DFT code often warns that a k-mesh, which is shifted off Γ, lacks the crystal's symmetry. For 107 bulk crystals with that warning, the HSE06 gaps were within 0.1 eV of VASP's. Its effect on the slabs is untested.", "warnings": ["Nothing tests how far the two crystals would react in time, or whether this interface could be grown. Other faces, endings or oxygen contents can give very different values."], "substrate": {"formula": "PtS2", "space_group": "P-3m1", "lattice_lengths_A": [3.556, 3.556, 5.094], "face": "(0001)", "cells_in_the_ending": 1, "outer_planes_before_relaxing": "S, Pt at 1.2 Å, S at 2.5 Å", "on_the_relaxed_bare_face": "each element's outermost atom lies at a depth of 0.0 Å for S and 1.2 Å for Pt", "hse06_gap_eV": 1.2, "r2scan_rvv10_gap_without_spin_orbit_coupling_eV": 0.73, "spin_orbit_coupling_included": true, "bare_ionisation_energy_eV": 5.98, "bare_electron_affinity_eV": 4.78}, "film": {"formula": "RbLaS2", "space_group": "R-3m", "lattice_lengths_A": [4.295, 4.295, 22.82], "face": "(10-14)", "cells_in_the_ending": 1, "outer_planes_before_relaxing": "RbLaS, S at 0.4 Å", "on_the_relaxed_bare_face": "each element's outermost atom lies at a depth of 0.0 Å for Rb, 0.0 Å for S and 0.3 Å for La", "note": "The lattice lengths are the unstrained crystal's, and the bare levels the strained film's.", "hse06_gap_eV": 3.43, "r2scan_rvv10_gap_without_spin_orbit_coupling_eV": 2.92, "spin_orbit_coupling_included": true, "bare_ionisation_energy_eV": 5.35, "bare_electron_affinity_eV": 1.92}, "fit": "3 cells of RbLaS₂(10-14) on 11 of PtS₂(0001), with [20-2-1] along [5-4-10], in 120.5 Å² and 237 atoms; the film is strained by +4.9% and −1.8% in the plane and −0.5% along its normal", "values": {"valence_offset_eV": -0.11, "conduction_offset_eV": 2.12, "work_of_separation_J_per_m2": 0.38, "shortest_distance_across_A": 3.28, "interface_dipole_eV": -0.75, "alignment": "between types I and II, as the two valence edges are nearly level"}, "standard_errors": {}, "definitions": {"valence_offset_eV": "The film's valence edge less the substrate's.", "conduction_offset_eV": "The film's conduction edge less the substrate's.", "work_of_separation_J_per_m2": "The energy to part the interface into two relaxed slabs, with the film still strained.", "shortest_distance_across_A": "The shortest distance between an atom of the substrate and one of the film.", "interface_dipole_eV": "How far joining raises the film's levels against the substrate's, from where a common vacuum level puts them."}, "search": ["the learned potential PET-MAD, with D3's dispersion, relaxed 32 placings, and has a work of separation of 0.53 J/m² for this one", "PtS₂ ends, before relaxing and in one cell of its face, in S, Pt at 1.2 Å, S at 2.5 Å", "RbLaS₂ ends, before relaxing and in one cell of its face, in RbLaS, S at 0.4 Å"], "other_endings": [], "bonding": "shortest distance across 3.28 Å (S–S, the film's atom first); contacts within 1.17 times their covalent radii and 0.7 Å of both atoms' shortest: La–S 2.5 per nm² at 3.33–3.43 Å, Rb–S 5.0 per nm² at 3.33–3.67 Å", "structure": {"cell_A": [[-1.778, 9.239, 0.0], [-12.446, -3.08, 0.0], [0.0, 0.0, 56.0]], "symbols": "S Pt S S Pt S S Pt S S Pt S S Pt S S Pt S S Pt S S Pt S S Pt S S Pt S S Pt S S Pt S S Pt S S Pt S S Pt S S Pt S S Pt S S Pt S S Pt S S Pt S S Pt S S Pt S S Pt S S Pt S S Pt S S Pt S S Pt S S Pt S S Pt S S Pt S S Pt S S Pt S S Pt S S Pt S S Pt S S Pt S S Pt S S Pt S S Pt S S Pt S S Pt S S Pt S S Pt S S Pt S S Pt S S Pt S S Pt S S Pt S S Pt S S Pt S S Pt S S Pt S S Pt S S Pt S S Pt S S Rb La S S Rb La S S Rb La S S Rb La S S Rb La S S Rb La S S Rb La S S Rb La S S Rb La S S Rb La S S Rb La S S Rb La S S Rb La S S Rb La S S Rb La S S Rb La S S Rb La S S Rb La S", "substrate_atoms": 165, "positions_from_the_learned_potential_A": [[-8.89, 1.02, 7.32], [-10.67, -0.01, 8.55], [-10.67, 2.05, 9.77], [-8.89, 1.03, 12.4], [-10.67, 0.0, 13.63], [-10.67, 2.05, 14.85], [-8.89, 1.03, 17.49], [-10.67, 0.0, 18.72], [-10.67, 2.05, 19.95], [-8.89, 1.03, 22.59], [-10.67, 0.0, 23.81], [-10.67, 2.05, 25.04], [-8.89, 1.02, 27.74], [-10.65, -0.0, 29.0], [-10.65, 2.05, 30.22], [-10.67, 4.1, 7.32], [-12.45, 3.07, 8.55], [-12.45, 5.13, 9.77], [-10.67, 4.11, 12.4], [-12.45, 3.08, 13.63], [-12.45, 5.13, 14.85], [-10.67, 4.11, 17.49], [-12.45, 3.08, 18.72], [-12.45, 5.13, 19.95], [-10.67, 4.11, 22.59], [-12.45, 3.08, 23.81], [-12.45, 5.13, 25.04], [-10.69, 4.1, 27.76], [-12.45, 3.08, 29.0], [-12.46, 5.16, 30.2], [-5.34, 1.02, 7.32], [-7.12, -0.01, 8.55], [-7.12, 2.05, 9.77], [-5.33, 1.03, 12.4], [-7.11, 0.0, 13.63], [-7.11, 2.05, 14.85], [-5.33, 1.03, 17.49], [-7.11, 0.0, 18.72], [-7.11, 2.05, 19.95], [-5.33, 1.03, 22.59], [-7.11, 0.0, 23.81], [-7.11, 2.05, 25.04], [-5.35, 1.02, 27.67], [-7.1, -0.01, 28.92], [-7.08, 2.05, 30.14], [-7.12, 4.1, 7.32], [-8.89, 3.07, 8.55], [-8.89, 5.13, 9.77], [-7.11, 4.11, 12.4], [-8.89, 3.08, 13.63], [-8.89, 5.13, 14.85], [-7.11, 4.11, 17.49], [-8.89, 3.08, 18.72], [-8.89, 5.13, 19.95], [-7.11, 4.11, 22.59], [-8.89, 3.08, 23.81], [-8.89, 5.13, 25.04], [-7.13, 4.09, 27.69], [-8.88, 3.08, 28.95], [-8.86, 5.16, 30.18], [-8.89, 7.18, 7.32], [-10.67, 6.15, 8.55], [-8.89, -1.03, 9.77], [-8.89, 7.19, 12.4], [-10.67, 6.16, 13.63], [-8.89, -1.03, 14.85], [-8.89, 7.19, 17.49], [-10.67, 6.16, 18.72], [-8.89, -1.03, 19.95], [-8.89, 7.19, 22.59], [-10.67, 6.16, 23.81], [-8.89, -1.03, 25.04], [-8.9, 7.17, 27.71], [-10.66, 6.16, 28.96], [-8.84, -1.04, 30.19], [-1.78, 1.02, 7.32], [-3.56, -0.01, 8.55], [-3.56, 2.05, 9.77], [-1.78, 1.03, 12.4], [-3.56, 0.0, 13.63], [-3.56, 2.05, 14.85], [-1.78, 1.03, 17.49], [-3.56, 0.0, 18.72], [-3.56, 2.05, 19.95], [-1.78, 1.03, 22.59], [-3.56, 0.0, 23.81], [-3.56, 2.05, 25.04], [-1.78, 1.03, 27.71], [-3.56, -0.01, 28.89], [-3.57, 2.04, 30.13], [-3.56, 4.1, 7.32], [-5.34, 3.07, 8.55], [-5.34, 5.13, 9.77], [-3.56, 4.11, 12.4], [-5.33, 3.08, 13.63], [-5.33, 5.13, 14.85], [-3.56, 4.11, 17.49], [-5.33, 3.08, 18.72], [-5.33, 5.13, 19.95], [-3.56, 4.11, 22.59], [-5.33, 3.08, 23.81], [-5.33, 5.13, 25.04], [-3.53, 4.1, 27.71], [-5.33, 3.07, 28.88], [-5.34, 5.12, 30.13], [-5.34, 7.18, 7.32], [-7.12, 6.15, 8.55], [-5.34, -1.03, 9.77], [-5.33, 7.19, 12.4], [-7.11, 6.16, 13.63], [-5.33, -1.03, 14.85], [-5.33, 7.19, 17.49], [-7.11, 6.16, 18.72], [-5.33, -1.03, 19.95], [-5.33, 7.19, 22.59], [-7.11, 6.16, 23.81], [-5.33, -1.03, 25.04], [-5.32, 7.17, 27.69], [-7.11, 6.14, 28.9], [-5.32, -1.06, 30.15], [-10.67, -2.06, 7.32], [-1.78, 9.23, 8.55], [-12.45, -1.03, 9.77], [-10.67, -2.05, 12.4], [0.0, 0.0, 13.63], [-12.45, -1.03, 14.85], [-10.67, -2.05, 17.49], [0.0, 0.0, 18.72], [-12.45, -1.03, 19.95], [-10.67, -2.05, 22.59], [0.0, 0.0, 23.81], [-12.45, -1.03, 25.04], [-10.67, -2.05, 27.76], [-0.01, 0.0, 28.96], [-12.43, -1.03, 30.22], [-12.45, 1.02, 7.32], [-1.78, 3.07, 8.55], [-1.78, 5.13, 9.77], [-12.45, 1.03, 12.4], [-1.78, 3.08, 13.63], [-1.78, 5.13, 14.85], [-12.45, 1.03, 17.49], [-1.78, 3.08, 18.72], [-1.78, 5.13, 19.95], [-12.45, 1.03, 22.59], [-1.78, 3.08, 23.81], [-1.78, 5.13, 25.04], [-12.42, 1.03, 27.78], [-1.77, 3.07, 28.95], [-1.82, 5.11, 30.19], [-1.78, 7.18, 7.32], [-3.56, 6.15, 8.55], [-3.56, 8.21, 9.77], [-1.78, 7.19, 12.4], [-3.56, 6.16, 13.63], [-3.56, 8.21, 14.85], [-1.78, 7.19, 17.49], [-3.56, 6.16, 18.72], [-3.56, 8.21, 19.95], [-1.78, 7.19, 22.59], [-3.56, 6.16, 23.81], [-3.56, 8.21, 25.04], [-1.76, 7.19, 27.75], [-3.56, 6.14, 28.93], [-3.61, 8.21, 30.15], [-12.55, 0.0, 48.68], [-10.91, 3.26, 48.67], [-10.05, -1.27, 48.4], [-9.3, 6.5, 48.37], [-10.01, -1.49, 45.62], [-8.38, 1.72, 45.48], [-9.26, 6.28, 45.51], [-10.9, 3.85, 45.33], [-13.39, 5.2, 42.6], [-10.0, -0.86, 42.41], [-10.89, 3.76, 42.41], [-8.39, 2.33, 42.22], [-10.92, 3.64, 39.49], [-9.31, 6.83, 39.31], [-8.42, 2.21, 39.31], [-10.06, -0.25, 39.12], [-12.56, 1.1, 36.44], [-10.94, 4.27, 36.24], [-10.04, -0.35, 36.18], [-7.52, -1.74, 36.04], [-10.03, -0.5, 33.4], [-12.57, 1.6, 33.01], [-13.41, 6.26, 33.18], [-10.88, 5.0, 33.16], [-8.4, 1.03, 48.68], [-6.76, 4.28, 48.67], [-5.9, -0.25, 48.4], [-5.15, 7.53, 48.37], [-5.86, -0.47, 45.62], [-4.23, 2.75, 45.48], [-5.11, 7.31, 45.51], [-6.75, 4.88, 45.33], [-9.24, 6.22, 42.6], [-5.85, 0.17, 42.41], [-6.74, 4.79, 42.41], [-4.24, 3.35, 42.22], [-6.77, 4.67, 39.49], [-5.16, 7.85, 39.31], [-4.27, 3.23, 39.31], [-5.91, 0.77, 39.12], [-8.41, 2.13, 36.44], [-6.79, 5.31, 36.23], [-5.89, 0.69, 36.16], [-3.37, -0.72, 36.05], [-5.86, 0.55, 33.37], [-8.47, 2.72, 33.06], [-9.26, 7.31, 33.14], [-6.76, 6.03, 33.15], [-4.25, 2.05, 48.68], [-2.61, 5.31, 48.67], [-1.75, 0.78, 48.4], [-13.45, 5.47, 48.37], [-1.72, 0.56, 45.62], [-12.53, 0.7, 45.48], [-13.41, 5.26, 45.51], [-2.6, 5.91, 45.33], [-5.09, 7.25, 42.6], [-1.7, 1.19, 42.41], [-2.59, 5.81, 42.41], [-12.54, 1.3, 42.22], [-2.62, 5.69, 39.49], [-13.45, 5.8, 39.31], [-12.56, 1.18, 39.31], [-1.77, 1.8, 39.12], [-4.26, 3.16, 36.43], [-2.64, 6.33, 36.23], [-1.75, 1.71, 36.17], [-11.67, -2.78, 36.07], [-1.72, 1.53, 33.38], [-4.26, 3.72, 32.97], [-5.11, 8.32, 33.15], [-2.57, 7.02, 33.14]], "relaxed_positions_A": [[-8.89, 1.02, 7.32], [-10.67, -0.01, 8.55], [-10.67, 2.05, 9.77], [-8.89, 1.03, 12.4], [-10.67, 0.0, 13.63], [-10.67, 2.05, 14.85], [-8.89, 1.03, 17.49], [-10.67, 0.0, 18.72], [-10.67, 2.05, 19.95], [-8.89, 1.03, 22.59], [-10.67, 0.0, 23.81], [-10.67, 2.05, 25.04], [-8.9, 1.03, 27.72], [-10.66, -0.0, 28.98], [-10.65, 2.05, 30.22], [-10.67, 4.1, 7.32], [-12.45, 3.07, 8.55], [-12.45, 5.13, 9.77], [-10.67, 4.11, 12.4], [-12.45, 3.08, 13.63], [-12.45, 5.13, 14.85], [-10.67, 4.11, 17.49], [-12.45, 3.08, 18.72], [-12.45, 5.13, 19.95], [-10.67, 4.11, 22.59], [-12.45, 3.08, 23.81], [-12.45, 5.13, 25.04], [-10.7, 4.1, 27.76], [-12.45, 3.08, 29.01], [-12.47, 5.16, 30.22], [-5.34, 1.02, 7.32], [-7.12, -0.01, 8.55], [-7.12, 2.05, 9.77], [-5.33, 1.03, 12.4], [-7.11, 0.0, 13.63], [-7.11, 2.05, 14.85], [-5.33, 1.03, 17.49], [-7.11, 0.0, 18.72], [-7.11, 2.05, 19.95], [-5.33, 1.03, 22.59], [-7.11, 0.0, 23.81], [-7.11, 2.05, 25.04], [-5.35, 1.02, 27.63], [-7.1, -0.01, 28.9], [-7.08, 2.05, 30.12], [-7.12, 4.1, 7.32], [-8.89, 3.07, 8.55], [-8.89, 5.13, 9.77], [-7.11, 4.11, 12.4], [-8.89, 3.08, 13.63], [-8.89, 5.13, 14.85], [-7.11, 4.11, 17.49], [-8.89, 3.08, 18.72], [-8.89, 5.13, 19.95], [-7.11, 4.11, 22.59], [-8.89, 3.08, 23.81], [-8.89, 5.13, 25.04], [-7.14, 4.1, 27.67], [-8.89, 3.08, 28.94], [-8.86, 5.16, 30.18], [-8.89, 7.18, 7.32], [-10.67, 6.15, 8.55], [-8.89, -1.03, 9.77], [-8.89, 7.19, 12.4], [-10.67, 6.16, 13.63], [-8.89, -1.03, 14.85], [-8.89, 7.19, 17.49], [-10.67, 6.16, 18.72], [-8.89, -1.03, 19.95], [-8.89, 7.19, 22.59], [-10.67, 6.16, 23.81], [-8.89, -1.03, 25.04], [-8.9, 7.17, 27.7], [-10.67, 6.15, 28.96], [-8.84, -1.04, 30.19], [-1.78, 1.02, 7.32], [-3.56, -0.01, 8.55], [-3.56, 2.05, 9.77], [-1.78, 1.03, 12.4], [-3.56, 0.0, 13.63], [-3.56, 2.05, 14.85], [-1.78, 1.03, 17.49], [-3.56, 0.0, 18.72], [-3.56, 2.05, 19.95], [-1.78, 1.03, 22.59], [-3.56, 0.0, 23.81], [-3.56, 2.05, 25.04], [-1.78, 1.03, 27.68], [-3.56, -0.0, 28.87], [-3.58, 2.05, 30.11], [-3.56, 4.1, 7.32], [-5.34, 3.07, 8.55], [-5.34, 5.13, 9.77], [-3.56, 4.11, 12.4], [-5.33, 3.08, 13.63], [-5.33, 5.13, 14.85], [-3.56, 4.11, 17.49], [-5.33, 3.08, 18.72], [-5.33, 5.13, 19.95], [-3.56, 4.11, 22.59], [-5.33, 3.08, 23.81], [-5.33, 5.13, 25.04], [-3.53, 4.11, 27.69], [-5.33, 3.08, 28.86], [-5.34, 5.12, 30.12], [-5.34, 7.18, 7.32], [-7.12, 6.15, 8.55], [-5.34, -1.03, 9.77], [-5.33, 7.19, 12.4], [-7.11, 6.16, 13.63], [-5.33, -1.03, 14.85], [-5.33, 7.19, 17.49], [-7.11, 6.16, 18.72], [-5.33, -1.03, 19.95], [-5.33, 7.19, 22.59], [-7.11, 6.16, 23.81], [-5.33, -1.03, 25.04], [-5.31, 7.18, 27.67], [-7.11, 6.15, 28.89], [-5.32, -1.05, 30.13], [-10.67, -2.06, 7.32], [-1.78, 9.23, 8.55], [-12.45, -1.03, 9.77], [-10.67, -2.05, 12.4], [0.0, 0.0, 13.63], [-12.45, -1.03, 14.85], [-10.67, -2.05, 17.49], [0.0, 0.0, 18.72], [-12.45, -1.03, 19.95], [-10.67, -2.05, 22.59], [0.0, 0.0, 23.81], [-12.45, -1.03, 25.04], [-10.68, -2.05, 27.75], [-0.01, 0.0, 28.95], [-12.44, -1.02, 30.21], [-12.45, 1.02, 7.32], [-1.78, 3.07, 8.55], [-1.78, 5.13, 9.77], [-12.45, 1.03, 12.4], [-1.78, 3.08, 13.63], [-1.78, 5.13, 14.85], [-12.45, 1.03, 17.49], [-1.78, 3.08, 18.72], [-1.78, 5.13, 19.95], [-12.45, 1.03, 22.59], [-1.78, 3.08, 23.81], [-1.78, 5.13, 25.04], [-12.42, 1.04, 27.77], [-1.78, 3.08, 28.93], [-1.81, 5.11, 30.2], [-1.78, 7.18, 7.32], [-3.56, 6.15, 8.55], [-3.56, 8.21, 9.77], [-1.78, 7.19, 12.4], [-3.56, 6.16, 13.63], [-3.56, 8.21, 14.85], [-1.78, 7.19, 17.49], [-3.56, 6.16, 18.72], [-3.56, 8.21, 19.95], [-1.78, 7.19, 22.59], [-3.56, 6.16, 23.81], [-3.56, 8.21, 25.04], [-1.75, 7.19, 27.75], [-3.56, 6.16, 28.93], [-3.62, 8.22, 30.16], [-12.54, 0.02, 48.69], [-10.9, 3.27, 48.68], [-10.05, -1.26, 48.41], [-9.3, 6.52, 48.38], [-10.01, -1.48, 45.62], [-8.37, 1.74, 45.49], [-9.26, 6.3, 45.52], [-10.89, 3.87, 45.33], [-13.39, 5.21, 42.6], [-10.0, -0.84, 42.41], [-10.88, 3.78, 42.41], [-8.38, 2.34, 42.22], [-10.91, 3.66, 39.5], [-9.3, 6.84, 39.31], [-8.41, 2.22, 39.31], [-10.06, -0.24, 39.12], [-12.56, 1.08, 36.41], [-10.94, 4.26, 36.24], [-10.04, -0.33, 36.22], [-7.51, -1.75, 36.04], [-10.04, -0.5, 33.37], [-12.55, 1.65, 33.08], [-13.4, 6.28, 33.22], [-10.87, 4.97, 33.08], [-8.4, 1.04, 48.69], [-6.76, 4.3, 48.68], [-5.9, -0.23, 48.41], [-5.15, 7.54, 48.38], [-5.86, -0.45, 45.62], [-4.22, 2.76, 45.49], [-5.11, 7.33, 45.52], [-6.74, 4.9, 45.33], [-9.24, 6.24, 42.6], [-5.85, 0.18, 42.41], [-6.73, 4.8, 42.41], [-4.23, 3.37, 42.22], [-6.76, 4.68, 39.5], [-5.15, 7.87, 39.31], [-4.26, 3.25, 39.31], [-5.91, 0.79, 39.12], [-8.41, 2.12, 36.41], [-6.79, 5.29, 36.24], [-5.89, 0.71, 36.2], [-3.36, -0.74, 36.03], [-5.86, 0.55, 33.34], [-8.45, 2.72, 33.08], [-9.26, 7.33, 33.21], [-6.75, 6.0, 33.08], [-4.25, 2.07, 48.69], [-2.61, 5.33, 48.68], [-1.75, 0.8, 48.41], [-13.44, 5.49, 48.38], [-1.71, 0.57, 45.62], [-12.52, 0.71, 45.49], [-13.4, 5.27, 45.52], [-2.59, 5.92, 45.33], [-5.09, 7.26, 42.6], [-1.7, 1.21, 42.41], [-2.58, 5.83, 42.41], [-12.53, 1.32, 42.22], [-2.62, 5.71, 39.5], [-13.45, 5.81, 39.31], [-12.56, 1.2, 39.31], [-1.76, 1.81, 39.12], [-4.25, 3.14, 36.4], [-2.64, 6.31, 36.24], [-1.74, 1.72, 36.2], [-11.66, -2.8, 36.05], [-1.72, 1.53, 33.33], [-4.25, 3.72, 33.06], [-5.11, 8.33, 33.2], [-2.57, 7.0, 33.06]], "largest_force_eV_per_A": 0.057}, "run_times": ["structure search with the learned potential PET-MAD and D3 (237 atoms): 399 s on 16 vCPUs (AMD EPYC).", "r²SCAN+rVV10 potentials and edges of a bulk crystal in our DFT code, 2 runs (3 to 4 atoms): 4 to 6 s each on 16 vCPUs (AMD EPYC).", "HSE06 band edges of a bulk crystal in our DFT code, 2 runs (3 to 4 atoms): 6 to 11 s each on 16 vCPUs (AMD EPYC, Intel Xeon).", "r²SCAN+rVV10 relaxation of a slab in our DFT code, 3 runs (72 to 237 atoms): 149 to 1,160 s each on 16 vCPUs (Intel Xeon).", "r²SCAN+rVV10 single point of a slab in our DFT code, 3 runs (72 to 237 atoms): 75 to 686 s each on 16 vCPUs (Intel Xeon)."]}